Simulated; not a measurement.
{"formula": "BaMg3(P2O7)2", "space_group": "P2_1/c", "property": "effective masses", "method": {"name": "r²SCAN without spin–orbit coupling or phonons, as the bare bands' conductivity masses, averaged over each edge's carriers at 300 K", "program": "The DFT code and BoltzTraP2 26.3.1", "known_error": "We have no test on bands as narrow as its holes', whose masses depend strongly on the functional, and whose real carriers often hop as small polarons, while in our tests the electrons' masses of 12 semiconductors were 8% off HSE06's."}, "notes": ["A carrier's mass is the harmonic mean over directions.", "The distance to the next band is the least at one k-point, among the states within 0.1 eV of the edge.", "Coordinates of k are in the reciprocal axes of the conventional cell.", "The remaining notes are on the crystal's structure and ground state.", "The gap in r²SCAN is typically 20 to 30% too narrow, by our tests."], "values": {"electron_mass_mₑ": 0.51, "electron_masses_by_direction_mₑ": {"at 19° from [101]": 0.53, "across that direction": 0.5}, "electron_density_of_states_mass_mₑ": 0.5, "effective_density_of_conduction_states_at_300_K_per_cm3": 9e+18, "conduction_bottom_at": "Γ", "distance_to_the_next_conduction_band_eV": 1.23, "hole_mass_mₑ": 8.0, "hole_masses_by_direction_mₑ": {"at 16° from [101]": 4.3, "at 2° from [10−1]": 12, "along b": 17}, "hole_density_of_states_mass_mₑ": 11, "effective_density_of_valence_states_at_300_K_per_cm3": 9.2e+20, "valence_top_at": "near k = (0.22, 0, −0.45)", "distance_to_the_next_valence_band_eV": 0.0}, "structure": {"cell": {"a": 7.595, "b": 7.795, "c": 9.628, "beta": 112.9}, "sites": [["Ba", "2a", 0, 0, 0], ["Mg", "2b", 0.5, 0, 0], ["Mg", "4e", 0.3173, 0.1233, 0.4734], ["P", "4e", 0.1107, 0.0511, 0.6984], ["P", "4e", 0.3968, 0.7023, 0.1955], ["O", "4e", 0.091, 0.5145, 0.814], ["O", "4e", 0.1332, 0.1686, 0.5823], ["O", "4e", 0.1882, 0.635, 0.1763], ["O", "4e", 0.2374, 0.1121, 0.8595], ["O", "4e", 0.3601, 0.6274, 0.615], ["O", "4e", 0.4764, 0.5748, 0.1145], ["O", "4e", 0.4961, 0.2069, 0.1343]], "relaxed_in": "r²SCAN", "starting_structure": "a guess, made by putting other elements into another crystal's structure, and relaxing or resizing it with learned potentials"}, "ground_state": {"method": "r²SCAN", "program": "dft", "energy_above_hull_meV_per_atom": 0, "magnetic_order": "none"}, "run_times": {"this_property": ["r²SCAN single point with band energies, 6 runs (44 atoms, 3×3×3 k-mesh): from 10 s (bands at 1 k-point) to 70 s (bands at 320 k-points) on 16 vCPUs (AMD EPYC), summing to 4.8 min.", "BoltzTraP2, band interpolation and Boltzmann transport (44 atoms, 9 bands, 488 irreducible k-points): 5 s on 4 vCPUs (AMD EPYC).", "Together these used 77 vCPU-minutes."]}}